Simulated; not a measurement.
{"series": "Adsorption of MoO2Cl2 on Si(100), beyond DFT", "what_changes": "how the surface is ended", "about": "These values are gathered from the members' own records, and the series may have further members that aren't given here. A pair of members is compared in the methods that have both. The methods disagree on it if two put it in opposite orders, each by more than any stated margin, and it's otherwise too close to tell if one is within that margin. Signs are counted likewise. A percentage is null where the mean size is within the margin. Agreement between methods doesn't show that they're right.", "quantities": [{"quantity": "adsorption energy, in eV", "methods_and_checks": ["Plane-wave PAW DFT, with one adsorbate in a periodic slab's cell. A learned potential proposed the poses, r²SCAN+rVV10 relaxed the best, and the other functionals took its lowest structure, which they relaxed again on metals and left as it was elsewhere, so another form may be lower in them. Each value is for the lowest structure found in which the adsorbate stays whole, counted from the clean slab and the free adsorbate, and is negative for binding. A member that reacted in every start, or in effect in its lowest structure, is missing. Reactions weren't searched for and no barrier was calculated, so a member with no remark on a lower product may be only metastable too. Members can also differ in their cell, as each one's coverage shows, and unlike surfaces in their slab's thickness and in how fully they're ended. The methods beyond DFT are single points on r²SCAN+rVV10's structures. The RPA takes the whole slab and PBEsol's orbitals, and rSE adds renormalised single excitations. A CCSD(T)-corrected value is RPA+rSE's on the slab, or failing that r²SCAN+rVV10's, plus CCSD(T)'s difference from it on a capped cluster."], "members": [{"member": "Si(100)-(2×1), with one Cl on each dimer atom", "note": "0.8 per nm²; no bond to the surface; the search also met a lower product of a reaction, at -0.51 eV in r²SCAN+rVV10; in r²SCAN+rVV10 its class is unchecked against measurements; in CCSD(T) its class is unchecked against measurements", "CCSD(T)-corrected": -0.33, "RPA+rSE": -0.33, "RPA": -0.27, "r²SCAN+rVV10": -0.31, "rev-vdW-DF2": -0.26, "RPBE-D3": -0.3, "HSE06-D3": -0.41, "ωB97M-V": -0.34}, {"member": "Si(100)-(2×1), with one H on each dimer atom", "note": "0.8 per nm²; no bond to the surface; the search also met a lower product of a reaction, at -1.39 eV in r²SCAN+rVV10; in r²SCAN+rVV10 its class is unchecked against measurements; in CCSD(T) its class is unchecked against measurements", "CCSD(T)-corrected": -0.48, "RPA+rSE": -0.52, "RPA": -0.35, "r²SCAN+rVV10": -0.44, "rev-vdW-DF2": -0.39, "RPBE-D3": -0.44, "HSE06-D3": -0.65, "ωB97M-V": -0.51}, {"member": "Si(100)-(2×1), with one OH and one H on each dimer, and every OH on the same side of the row", "note": "0.8 per nm²; Mo bonded to the surface's O at 2.26 Å, hydrogen-bonded; counted from a metastable form of the clean slab; the search also met a lower product of a reaction, at -1.41 eV in r²SCAN+rVV10; in r²SCAN+rVV10 its class is unchecked against measurements; in CCSD(T) its class is unchecked against measurements", "CCSD(T)-corrected": -0.97, "RPA+rSE": -1.11, "RPA": -0.76, "r²SCAN+rVV10": -0.95, "rev-vdW-DF2": -0.83, "RPBE-D3": -0.72, "HSE06-D3": -1.05, "ωB97M-V": -0.96}], "agreement": {"margin": 0.05, "all methods": {"on_each_member's_sign": {"agree": 3, "disagree": 0}, "on_each_pair's_order": {"agree": 3, "disagree": 0}}, "RPA+rSE against CCSD(T)-corrected": {"on_each_member's_sign": {"agree": 3, "disagree": 0}, "on_each_pair's_order": {"agree": 3, "disagree": 0}, "mean_difference": -0.06, "mean_absolute_difference_as_percent_of_the_mean_size": 10.1, "mean_absolute_difference_in_changes_between_members_as_percent_of_their_mean_size": 21.9}, "RPA against CCSD(T)-corrected": {"on_each_member's_sign": {"agree": 3, "disagree": 0}, "on_each_pair's_order": {"agree": 3, "disagree": 0}, "mean_difference": 0.133, "mean_absolute_difference_as_percent_of_the_mean_size": 22.5, "mean_absolute_difference_in_changes_between_members_as_percent_of_their_mean_size": 23.4}, "r²SCAN+rVV10 against CCSD(T)-corrected": {"on_each_member's_sign": {"agree": 3, "disagree": 0}, "on_each_pair's_order": {"agree": 3, "disagree": 0}, "mean_difference": 0.0267, "mean_absolute_difference_as_percent_of_the_mean_size": 4.5, "mean_absolute_difference_in_changes_between_members_as_percent_of_their_mean_size": 3.1}, "rev-vdW-DF2 against CCSD(T)-corrected": {"on_each_member's_sign": {"agree": 3, "disagree": 0}, "on_each_pair's_order": {"agree": 3, "disagree": 0}, "mean_difference": 0.1, "mean_absolute_difference_as_percent_of_the_mean_size": 16.9, "mean_absolute_difference_in_changes_between_members_as_percent_of_their_mean_size": 10.9}, "RPBE-D3 against CCSD(T)-corrected": {"on_each_member's_sign": {"agree": 3, "disagree": 0}, "on_each_pair's_order": {"agree": 3, "disagree": 0}, "mean_difference": 0.107, "mean_absolute_difference_as_percent_of_the_mean_size": 18.0, "mean_absolute_difference_in_changes_between_members_as_percent_of_their_mean_size": 34.4}, "HSE06-D3 against CCSD(T)-corrected": {"on_each_member's_sign": {"agree": 3, "disagree": 0}, "on_each_pair's_order": {"agree": 3, "disagree": 0}, "mean_difference": -0.11, "mean_absolute_difference_as_percent_of_the_mean_size": 18.5, "mean_absolute_difference_in_changes_between_members_as_percent_of_their_mean_size": 14.1}, "ωB97M-V against CCSD(T)-corrected": {"on_each_member's_sign": {"agree": 3, "disagree": 0}, "on_each_pair's_order": {"agree": 3, "disagree": 0}, "mean_difference": -0.01, "mean_absolute_difference_as_percent_of_the_mean_size": 2.8, "mean_absolute_difference_in_changes_between_members_as_percent_of_their_mean_size": 6.3}}}]}